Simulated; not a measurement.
{"material": "amorphous Ge₃₁Si₁₁Sb₁₀S₄₈", "family": "chalcogenide glasses", "design": {"Ge": 31, "As": 0, "Sb": 10, "Si": 11, "Ga": 0, "chalcogens": {"S": 100}}, "nominal_atomic_percent": {"Ge": 31, "Si": 11, "Sb": 10, "S": 48.0}, "method": "One small cell of this glass, which a learned potential quenched from the melt. r²SCAN-D3 in the DFT code relaxed the atoms without spin, in a cell whose volume the potential had set, and HSE06 was run on the result. A gap lies between a cell's highest filled and lowest empty levels at Γ. The gap without tail states leaves about four orbitals per hundred atoms out of each band. The formation energy is from the elements' crystals, with no correction. The quench is many orders of magnitude faster than any real melt's, and the glass has no hydrogen or pores, so a deposited film may be denser or lighter. This composition may crystallise or unmix when it is really melted. In tests r²SCAN-D3 lowered the potential's resting cells by 20 to 75 meV/atom, so the potential's structures are approximate.", "check_against_measurements": "None of these values has been checked against measurements.", "atoms_in_the_cell": {"Ge": 25, "S": 38, "Sb": 8, "Si": 9}, "shows_crystalline_order": false, "formation_energy_ev_per_atom": -0.27, "r2scan_gap_ev": 0.942, "r2scan_gap_without_tail_states_ev": 1.927, "hse06_gap_ev": 1.312, "hse06_gap_without_tail_states_ev": 2.339, "relaxation": {"converged": true, "steps": 24, "energy_change_ev": -1.763, "largest_force_left_ev_per_angstrom": 0.049}, "structure_from_the_learned_potential": {"cubic_cell_side_angstrom": 12.883, "positions_angstrom": {"Ge": [[6.62, 4.067, 1.593], [9.309, 5.575, 3.431], [12.168, 10.642, 4.029], [6.087, 6.905, 3.778], [11.054, 7.984, 9.698], [7.798, 10.544, 2.245], [0.39, 1.04, 9.137], [11.606, 2.953, 9.086], [6.464, 9.792, 8.43], [12.788, 11.619, 8.322], [2.647, 10.795, 12.002], [11.621, 7.099, 0.839], [8.686, 9.031, 9.482], [12.657, 3.501, 12.726], [6.222, 11.248, 5.129], [4.637, 10.23, 10.279], [11.103, 1.5, 12.693], [12.411, 4.725, 10.618], [12.013, 4.965, 5.55], [5.795, 6.331, 8.251], [5.352, 3.082, 3.491], [3.999, 11.995, 4.082], [10.35, 3.926, 7.125], [7.466, 5.326, 5.072], [7.14, 9.104, 4.228]], "S": [[5.176, 0.892, 2.768], [2.156, 7.702, 7.2], [2.518, 1.669, 9.615], [6.749, 11.719, 7.269], [8.256, 2.789, 0.645], [12.544, 4.931, 1.649], [1.426, 5.754, 9.96], [0.066, 0.316, 11.413], [3.37, 0.005, 12.646], [3.701, 8.08, 10.35], [10.896, 6.295, 11.292], [0.83, 7.748, 12.868], [8.904, 11.001, 10.682], [0.591, 10.815, 6.227], [6.401, 10.559, 0.439], [1.025, 4.479, 6.787], [4.594, 4.924, 6.842], [5.147, 3.654, 12.794], [7.616, 8.037, 11.277], [10.081, 2.05, 10.572], [3.342, 4.144, 3.347], [10.334, 12.121, 4.57], [3.932, 6.59, 0.832], [7.304, 3.943, 10.152], [2.253, 7.439, 3.439], [9.444, 2.041, 6.108], [5.538, 8.318, 7.019], [3.168, 10.799, 8.516], [11.775, 6.977, 7.758], [3.087, 0.456, 5.73], [9.538, 9.795, 0.954], [3.087, 9.987, 1.241], [10.587, 12.153, 7.965], [6.661, 0.846, 11.144], [1.951, 2.951, 12.852], [0.705, 12.354, 3.291], [10.464, 7.457, 4.036], [12.787, 1.4, 6.047]], "Sb": [[11.128, 3.607, 3.3], [0.16, 9.757, 10.236], [7.877, 1.748, 9.216], [6.165, 3.22, 6.058], [7.616, 6.521, 1.582], [8.5, 6.119, 7.352], [7.575, 0.077, 3.488], [9.244, 8.591, 5.831]], "Si": [[10.855, 0.452, 6.221], [3.928, 6.164, 2.944], [8.089, 9.859, 12.268], [1.138, 12.684, 5.309], [2.404, 7.999, 1.365], [2.294, 8.903, 8.962], [6.847, 2.809, 11.902], [0.871, 6.2, 7.984], [2.018, 1.235, 11.629]]}}, "structure_relaxed_by_dft": {"cubic_cell_side_angstrom": 12.883, "positions_angstrom": {"Ge": [[6.487, 4.047, 1.425], [9.012, 5.366, 3.315], [12.097, 10.622, 4.175], [5.943, 6.857, 3.87], [11.263, 8.148, 9.615], [7.741, 10.423, 2.406], [0.496, 1.255, 9.089], [12.216, 3.498, 8.509], [6.631, 9.799, 8.533], [0.003, 11.761, 8.341], [2.849, 10.821, 12.064], [11.308, 6.992, 0.637], [8.848, 9.127, 9.588], [12.429, 3.372, 12.608], [6.14, 11.322, 5.257], [4.797, 10.248, 10.393], [10.811, 1.369, 12.405], [12.473, 4.799, 10.613], [12.041, 5.187, 4.914], [5.75, 6.249, 8.353], [5.343, 3.018, 3.468], [3.926, 12.047, 4.035], [10.508, 4.125, 6.723], [7.358, 5.222, 5.133], [6.989, 9.067, 4.447]], "S": [[5.198, 0.804, 2.738], [2.288, 7.675, 7.329], [2.625, 1.68, 9.747], [7.082, 11.62, 7.294], [8.266, 3.228, 0.279], [12.258, 4.869, 1.453], [1.428, 6.03, 10.245], [12.879, 0.437, 11.252], [3.187, 0.033, 0.014], [3.928, 8.082, 10.413], [10.838, 6.313, 11.074], [0.547, 7.908, 0.112], [9.206, 11.025, 10.849], [0.688, 11.025, 6.209], [6.514, 10.427, 0.493], [1.131, 4.322, 7.263], [4.526, 5.033, 6.742], [5.039, 3.532, 12.653], [8.061, 8.036, 11.444], [10.124, 2.343, 10.432], [3.32, 4.099, 3.295], [10.182, 12.067, 4.628], [3.829, 6.588, 0.848], [6.907, 3.343, 9.708], [2.05, 7.398, 3.425], [9.323, 2.114, 6.31], [5.846, 8.271, 7.092], [3.46, 10.77, 8.508], [11.851, 6.917, 7.778], [2.963, 0.757, 5.484], [9.677, 9.98, 1.255], [2.96, 9.979, 1.305], [10.684, 12.192, 8.004], [6.87, 0.577, 11.532], [1.71, 2.935, 0.123], [0.587, 12.252, 3.187], [10.447, 7.01, 4.073], [12.595, 1.496, 5.874]], "Sb": [[10.855, 3.506, 3.064], [0.44, 9.9, 10.381], [8.133, 1.173, 9.501], [5.994, 3.189, 6.109], [7.323, 6.539, 1.599], [8.535, 5.99, 7.362], [7.6, 0.012, 3.592], [9.273, 8.386, 5.825]], "Si": [[10.723, 0.49, 6.199], [3.768, 6.169, 2.965], [8.357, 9.891, 12.454], [1.06, 12.876, 5.125], [2.27, 7.972, 1.356], [2.537, 8.94, 9.055], [6.739, 2.681, 11.733], [0.99, 6.221, 8.181], [1.962, 1.271, 11.736]]}}, "run_times": ["a learned potential's quench at 0.5 K/ps in LAMMPS, 4 melts to a run, 4 runs (400 atoms): 6,923 to 10,221 s each on 4 vCPUs (AMD EPYC).", "a learned potential's quench of 6 small cells in LAMMPS (81 atoms): 407 s on 4 vCPUs (AMD EPYC).", "r²SCAN-D3 relaxation, 6 runs (80 to 81 atoms): 52 to 307 s each on 16 vCPUs (AMD EPYC, Intel Xeon).", "r²SCAN-D3 single point, 6 runs (80 to 81 atoms): 10 to 23 s each on 16 vCPUs (Intel Xeon).", "HSE06 single point, 6 runs (80 to 81 atoms): 16 to 53 s each on 16 vCPUs (AMD EPYC, Intel Xeon)."]}